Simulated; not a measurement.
{"title": "Ordered monolayers of R–NH₂ (R = octyl) on bare α-Al₂O₃(1-102)", "method": "Plane-wave PAW DFT in VASP 6.6.1, at 0 K with no vibrations. rev-vdW-DF2 relaxed the structures, and r²SCAN+rVV10, optB88-vdW and BEEF-vdW are single points on those. The three vdW-DFs use VASP's recommended PAW datasets at 500 eV, and r²SCAN+rVV10 harder ones at 600 eV. The single points have real-space projectors, a dipole correction and on a metal a finer mesh of k-points than the relaxations. Smearing is Gaussian, of 0.15 eV on a metal and otherwise 0.03, and energies are extrapolated to none. At each density, rigid molecules with extended chains were packed from random starts, the learned potential PET-MAD-S with D3 relaxed and varied the best of those, and DFT relaxed the lowest few. The free molecule is the lowest of up to four conformers, with its chain extended. A second search on the potential began from the lowest arrangements of the heads and their protons that it had found with ethyl tails.", "known_errors": "This kind of calculation missed our marks against measured monolayers, each of which was compared at its measured density, or else at the one with the lowest energy per molecule. For 33 layers the change of work function was off by 0.5 to 0.6 eV (69 to 87%, by the functional), mostly too negative, which is about as poor as guessing one value. Only 8 of those were measured from a clean face, and there rev-vdW-DF2 was off by 0.4 eV (56%). The tilts of 22 were off by 23° (109%), mostly too large. The thicknesses of 13 were off by 18%, and the densities of 18 by 19%, both mostly too small. The energies are unchecked. A second, harder search of 55 random layers found a packing over 0.1 eV lower for 3 of them, by up to 0.3 eV (16%). It moved their changes of work function, which depend strongly on the packing, by about 0.14 eV (12%) on average, and by up to 1.6 eV. Finer k-points moved 16 layers' energies by at most 0.02 eV (0.3% on average). The layer is a perfect crystal with at most three molecules in its cell, on a flat face. So small a cell can space the heads unevenly, which overstates a layer's crowding. A real layer has disordered chains, domains and pinholes, and may rebuild the face, as thiolates do on Cu, Ag and Au by binding adatoms. The search started from the stated form of the head, with acidic protons free to move, so another form may be lower. No barrier to forming the layer, or to its falling apart, was calculated. The energies leave out the entropy that a gas loses on binding, and any solvent, so they don't by themselves say which density forms. ", "face": {"name": "bare α-Al₂O₃(1-102)", "made": "The slab was cut from the bulk crystal, with 3 layers of five planes, of which the lowest is held. Its back is bare and relaxed. It keeps the lattice constants of r²SCAN+rVV10, and was relaxed again in each layer's own cell."}, "molecule": {"formula": "C₈H₁₉N", "smiles": "NCCCCCCCC", "R": "octyl"}, "equation": "R–NH₂ → RNH₂*", "notation": "* marks what is on the face, and a negative energy is downhill from the clean face and the gas. A tilt is from the face's normal, and the thickness runs from the clean face's highest atom to each molecule's highest, both other than H, and is averaged over the cell's molecules. The change of work function is that of the vacuum level over the face, against that under the slab. It leaves out band bending.", "layers": [{"molecules_per_nm²": 4.11, "area_per_molecule_Å²": 24.3, "molecules_in_the_cell": 1, "k_points": "4×3", "energy_of_the_equation_per_molecule_eV": {"rev-vdW-DF2": -2.34, "r²SCAN+rVV10": -2.49, "optB88-vdW": -2.67, "BEEF-vdW": -1.81}, "energy_per_area_in_rev-vdW-DF2_eV_per_nm²": -9.6, "change_of_work_function_eV": {"rev-vdW-DF2": -2.19, "r²SCAN+rVV10": -2.19, "optB88-vdW": -2.2, "BEEF-vdW": -2.17}, "tilt_of_each_tail_degrees": [46], "thickness_Å": 8.6, "gauche_bonds_within_the_cell's_tails": 0, "each_molecule's_bonds_to_the_face_Å": ["N–Al 2.02"], "packings_relaxed_with_the_potential": 226, "DFT's_other_packings_above_it_eV_per_molecule": [0.06, 0.06]}, {"molecules_per_nm²": 2.74, "area_per_molecule_Å²": 36.5, "molecules_in_the_cell": 2, "k_points": "1×3", "energy_of_the_equation_per_molecule_eV": {"rev-vdW-DF2": -2.28, "r²SCAN+rVV10": -2.4, "optB88-vdW": -2.59, "BEEF-vdW": -1.87}, "energy_per_area_in_rev-vdW-DF2_eV_per_nm²": -6.3, "change_of_work_function_eV": {"rev-vdW-DF2": -1.7, "r²SCAN+rVV10": -1.71, "optB88-vdW": -1.71, "BEEF-vdW": -1.69}, "tilt_of_each_tail_degrees": [67, 56], "thickness_Å": 6.7, "gauche_bonds_within_the_cell's_tails": 0, "each_molecule's_bonds_to_the_face_Å": ["N–Al 2.02", "N–Al 2.00"], "packings_relaxed_with_the_potential": 236, "DFT's_other_packings_above_it_eV_per_molecule": [0.02, 0.06]}], "between_the_densities": {"molecules_per_nm²_with_the_lowest_energy_per_molecule": {"rev-vdW-DF2": 4.11, "r²SCAN+rVV10": 4.11, "optB88-vdW": 4.11, "BEEF-vdW": 2.74}, "one_density_is_within_0.05_eV_of_the_lowest_in_every_method": false, "energy_of_each_added_molecule_eV": {"from 2.74 to 4.11 per nm²": {"rev-vdW-DF2": -2.4, "r²SCAN+rVV10": -2.7, "optB88-vdW": -2.8, "BEEF-vdW": -1.7}}, "note": "An added molecule's energy is a small difference between two layers, which magnifies their errors several times."}, "structure_of_one_layer": {"molecules_per_nm²": 4.11, "cell_Å": [[4.185, -2.254, 0.0], [2.429, 4.509, 0.0], [0.0, 0.0, 42.0]], "atoms_Å": ["O 1.94 0.21 1.00 held", "O 2.41 2.87 1.00 held", "Al 1.07 1.70 1.41 held", "Al 4.14 2.96 1.41 held", "O 4.37 1.15 1.92 held", "O 3.61 -1.35 1.92 held", "Al 2.88 0.31 2.69 held", "Al 6.16 1.46 2.69 held", "O 1.77 1.75 3.13 held", "O 3.79 3.58 3.13 held", "O 5.49 1.72 4.43", "O 3.48 -0.11 4.43", "Al 4.41 3.18 4.82", "Al 5.29 -0.20 4.82", "O 1.23 0.34 5.53", "O 2.91 2.35 5.54", "Al 2.17 4.02 6.26", "Al 3.04 0.64 6.24", "O 2.84 -1.29 6.62", "O 4.85 0.55 6.62", "O 2.35 0.92 7.92", "O 2.77 3.61 7.97", "Al 5.46 0.14 8.36", "Al 2.15 -1.04 8.36", "O 4.71 1.77 9.13", "O 3.97 -0.71 9.12", "Al 3.10 0.97 9.62", "Al 2.40 4.26 9.85", "O 2.21 2.43 10.12", "O 1.77 -0.21 10.13", "N 5.83 2.68 11.60", "C 6.68 3.66 12.32", "C 7.50 3.01 13.43", "C 8.51 4.00 14.02", "C 9.27 3.46 15.23", "C 10.32 4.43 15.76", "C 11.07 3.92 16.99", "C 12.12 4.91 17.51", "C 12.86 4.41 18.75", "H 4.98 3.18 11.22", "H 5.52 1.92 12.23", "H 6.05 4.46 12.76", "H 7.37 4.11 11.59", "H 6.83 2.64 14.24", "H 8.02 2.13 13.03", "H 7.99 4.93 14.31", "H 9.23 4.29 13.22", "H 8.55 3.22 16.04", "H 9.75 2.50 14.98", "H 11.05 4.66 14.96", "H 9.84 5.40 16.01", "H 11.56 2.96 16.76", "H 10.35 3.70 17.80", "H 11.64 5.88 17.73", "H 12.85 5.12 16.70", "H 13.36 3.45 18.55", "H 12.17 4.26 19.59", "H 13.63 5.13 19.08"]}, "run_times": ["rev-vdW-DF2 relaxation of a molecule in VASP, with the learned potential PET-MAD-S choosing the steps, 2 runs (28 atoms): 209 to 240 s each on 32 vCPUs (AMD EPYC, Intel Xeon).", "single points of a molecule in VASP, in rev-vdW-DF2, optB88-vdW, BEEF-vdW (28 atoms): 288 s on 32 vCPUs (AMD EPYC).", "single points of a molecule in VASP, in r²SCAN+rVV10 (28 atoms): 267 s on 32 vCPUs (AMD EPYC).", "search over packings with the learned potential PET-MAD-S and D3, 6 runs (40 to 58 atoms): 187 to 410 s each on 16 vCPUs (AMD EPYC, Intel Xeon).", "rev-vdW-DF2 relaxation in VASP, with the learned potential PET-MAD-S choosing the steps, 9 runs (58 to 146 atoms): 223 to 2,185 s each on 32 vCPUs (AMD EPYC, Intel Xeon).", "rev-vdW-DF2 relaxation in VASP, with the learned potential PET-MAD-S choosing the steps, 2 runs (30 atoms): 345 to 377 s each on 16 vCPUs (AMD EPYC, Intel Xeon).", "single points in VASP, in rev-vdW-DF2, optB88-vdW, BEEF-vdW, 3 runs (58 to 146 atoms): 288 to 787 s each on 32 vCPUs (AMD EPYC, Intel Xeon).", "single points in VASP, in r²SCAN+rVV10, 4 runs (30 to 146 atoms): 321 to 1,233 s each on 32 vCPUs (AMD EPYC, Intel Xeon).", "single points in VASP, in rev-vdW-DF2, with spin, 2 runs (58 to 146 atoms): 183 to 675 s each on 32 vCPUs (AMD EPYC, Intel Xeon).", "single points in VASP, in rev-vdW-DF2, optB88-vdW, BEEF-vdW (30 atoms): 699 s on 16 vCPUs (Intel Xeon).", "search over packings with the learned potential PET-MAD-S and D3, 6 runs (110 to 146 atoms): 421 to 1,414 s each on 32 vCPUs (AMD EPYC, Intel Xeon)."]}